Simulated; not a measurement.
{"formula": "Mg2Ni2Ga", "space_group": "Immm", "property": "plasma frequency and Fermi velocity", "method": {"name": "r²SCAN", "program": "The DFT code and BoltzTraP2 26.3.1", "known_error": "In our tests on 28 metals, its plasma frequencies missed the measured ones by 13% in the median and were mostly too high, most of all in the magnets Fe and FeSn, at 1.7 and 2.6 times the measured."}, "notes": ["BoltzTraP2 interpolated the bands from 1106 irreducible k-points. The sums over the Fermi surface are at 300 K, without spin–orbit coupling. The plasma frequency is Drude's, unscreened. All electrons are taken to have one mean free path λ, which isn't calculated. Correlations that make electrons heavier are left out."], "structure": {"cell": {"a": 3.844, "b": 5.081, "c": 7.724}, "sites": [["Mg", "4i", 0, 0, 0.3033], ["Ni", "4g", 0, 0.2646, 0], ["Ga", "2b", 0, 0.5, 0.5]], "relaxed_in": "r²SCAN", "starting_structure": "a guess, made by putting other elements into a known structure and scaling its cell"}, "values": {"plasma_frequency_eV": 5.97, "rms_fermi_velocity_1e5_m_per_s": 6.88, "resistivity_times_mean_free_path_1e-16_ohm_m2": 10.0, "lowest_plasma_frequency_eV": 4.59, "highest_plasma_frequency_eV": 7.55, "resistivity_times_mean_free_path_along_best_axis_1e-16_ohm_m2": 6.68, "resistivity_times_mean_free_path_along_worst_axis_1e-16_ohm_m2": 15.6}, "ground_state": {"method": "r²SCAN", "program": "dft", "energy_above_hull_meV_per_atom": 49, "magnetic_order": "none"}, "notes_on_the_results": {"notes": ["The plasma frequency is 7.55 eV along a, 5.38 along c and 4.59 along b, with a root mean square of 5.97. On their own k-mesh, these sums have 0.43 states per eV and atom at the Fermi level.", "The resistivity times λ is 6.68 × 10⁻¹⁶ Ω m² along a, 11.8 along c and 15.6 along b, with a harmonic mean of 10.0."]}, "run_times": {"this_property": ["r²SCAN single point with band energies, 4 runs (5 atoms, 576 k-points): from 12 s (bands at 188 k-points) to 32 s (bands at 320 k-points) on 4 vCPUs (Intel Xeon), summing to 81 s.", "r²SCAN single point with band energies (5 atoms, 576 k-points, bands at 1,106 k-points): 8 s on 16 vCPUs (Intel Xeon).", "BoltzTraP2, band interpolation and Boltzmann transport, 3 runs (5 atoms, 3 bands): from 8 s (188 irreducible k-points) to 13 s (1,106 irreducible k-points) on 4 vCPUs (AMD EPYC), summing to 29 s.", "Together these used 9.5 vCPU-minutes."]}}